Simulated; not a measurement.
{"property": "wetting of a surface by a metal: the energies of its first pseudomorphic layers", "metal": "Re", "substrate": "V(100)", "series": ["Whole layers on V(100), by the metal", "Whole layers of Re, by the substrate"], "slab": "The slab was cut from the bulk crystal, and its lowest 2 atoms are held. Its cell has 10 atoms.", "method": "Plane-wave PAW DFT, with a dipole correction, a 16×16 k-mesh shifted off Γ and 0.15 eV of Gaussian smearing, from which the energies are extrapolated to none. r²SCAN+rVV10 (cutoff 450 eV) chose the structures. PBEsol (420 eV), rev-vdW-DF2 (420 eV) and RPBE (420 eV) relaxed those again wherever they give a value, with no wider search. Each of these has its own lattice constant. In the DFT code each final energy had a search for lower electronic states with collinear spins, which doesn't try every magnetic order. There is no spin–orbit, zero-point or thermal term, and no vibrations were calculated. The free atom is in each method's lowest state, which needn't be the real atom's.", "search": "Each layer has one atom in the face's smallest cell. It was relaxed from each deep hollow of the best stack so far. Each method then relaxed the best again from a shifted start with no symmetry, while the other places may be saddles. The buried layer began as the first, with its atom and the substrate's top one swapped. The face's smallest cell allows nothing with a longer period, such as a slightly denser or looser layer, a dislocation, a ripple, or an alloy or antiferromagnetic order within a layer, any of which could lie lower. The clean face is unreconstructed too, which favours wetting where the real one reconstructs.", "definitions": "A layer's energy is the best stack's with it less the best without it, for each atom, over the unstrained bulk metal. If the first is negative, a whole layer is lower than large islands on this bare surface, so the metal wets it in equilibrium. If it's positive, this pseudomorphic layer alone doesn't wet.", "known_errors": "This method missed our own mark against measurements. In r²SCAN+rVV10 the first layer's sign gave the observed growth in 29 of 35 pairs, and wrongly said 'wets' in 1 and 'does not wet' in 5, while guessing that metals alone are wetted gets 29. Most of the latter misses are cobalt's. Real growth needn't be in equilibrium, and no nitride or carbide was among those pairs. On twelve of their own faces, metals' layers, which should be zero, were within 0.04 eV of it (about 1% of their cohesive energies). The smallest cell can hold a layer that isn't stable. Growing a stack layer by layer can miss a lower one. ", "doubts": ["Some of these results are doubtful; see the notes after them."], "layers'_energies_over_the_bulk_metal_eV": {"layer 1": {"r²SCAN+rVV10": 0.14, "PBEsol": 0.15, "rev-vdW-DF2": 0.09, "RPBE": 0.12}, "layer 2": {"r²SCAN+rVV10": 0.0, "PBEsol": 0.03, "rev-vdW-DF2": 0.06, "RPBE": 0.02}, "layer 3": {"r²SCAN+rVV10": 0.17, "PBEsol": 0.21, "rev-vdW-DF2": 0.2, "RPBE": 0.19}}, "agreement_on_the_sign": {"layer 1": "all 4 methods agree", "layer 2": "too close to tell, as a value is within 0.04 eV of zero", "layer 3": "all 4 methods agree"}, "first_layer's_change_of_the_surface_energy_J_per_m2": {"r²SCAN+rVV10": 0.26, "PBEsol": 0.28, "rev-vdW-DF2": 0.17, "RPBE": 0.21}, "first_layer's_binding_against_free_atoms_eV": {"r²SCAN+rVV10": 7.82, "PBEsol": 8.63, "rev-vdW-DF2": 7.99, "RPBE": 6.93}, "first_layer_buried_under_the_substrate's_top_layer_over_lying_on_it_eV": {"r²SCAN+rVV10": -0.97, "PBEsol": -0.72, "rev-vdW-DF2": -0.65, "RPBE": -0.73}, "free_atom's_unpaired_electrons": {"r²SCAN+rVV10": 5.0, "PBEsol": 5.0, "rev-vdW-DF2": 5.0, "RPBE": 5.0}, "bulk_metal_cohesive_energy_eV": {"r²SCAN+rVV10": 7.96, "PBEsol": 8.79, "rev-vdW-DF2": 8.08, "RPBE": 7.04}, "in_r²SCAN+rVV10": {"surface_cell_ang": [[2.975, 0.0], [0.0, 2.975]], "bulk_metal": "hcp, with a = 2.752 Å and c = 4.453 Å", "principal_strains_of_the_layers_percent": {"against bcc (100) at the same volume per atom": [-3.4, -3.4]}, "clean_slab": {"work_function_eV": 3.85}, "with 1 layer": {"neighbours_beneath_from_the_first_layer_up": ["4 V at 2.47 Å and 1 V at 2.87 Å, and straight above V at a depth of 2.87 Å"], "bader_charges_from_the_first_layer_up_e": [-0.81], "Hirshfeld_moments_from_the_first_layer_up_muB": [-0.01], "top_layer's_d_band_centre_within_-10_to_8_eV_of_the_Fermi_level_eV": -0.4, "work_function_eV": 4.28, "atoms_ang": ["V 0.000 0.000 2.000", "V 1.488 1.488 3.488", "V 0.001 0.000 4.962", "V 1.490 1.488 6.482", "V 0.005 0.000 7.948", "V 1.495 1.488 9.432", "V 0.009 0.000 10.952", "V 1.497 1.488 12.399", "V 0.010 0.000 13.864", "V 1.497 1.488 15.434", "Re 2.984 2.975 16.732"]}, "with 2 layers": {"neighbours_beneath_from_the_first_layer_up": ["4 V at 2.64 Å and 1 V at 3.03 Å, and straight above V at a depth of 3.03 Å", "4 Re at 2.56 Å, and straight above V at a depth of 3.05 Å"], "bader_charges_from_the_first_layer_up_e": [-0.48, -0.15], "Hirshfeld_moments_from_the_first_layer_up_muB": [0.0, 0.0], "top_layer's_d_band_centre_within_-10_to_8_eV_of_the_Fermi_level_eV": -0.8, "work_function_eV": 4.69, "atoms_ang": ["V 0.000 0.000 2.000", "V 1.488 1.488 3.488", "V -0.001 0.000 4.963", "V 1.484 1.488 6.478", "V -0.005 0.000 7.954", "V 1.481 1.488 9.438", "V -0.008 0.000 10.924", "V 1.478 1.488 12.417", "V -0.010 0.000 13.913", "V 1.478 1.488 15.354", "Re 2.965 2.975 16.944", "Re 4.453 4.463 18.401"]}, "with 3 layers": {"neighbours_beneath_from_the_first_layer_up": ["4 V at 2.54 Å and 1 V at 2.94 Å, and straight above V at a depth of 2.94 Å", "4 Re at 2.75 Å and 1 V at 3.19 Å, and straight above V at a depth of 3.19 Å", "4 Re at 2.55 Å, and straight above Re at a depth of 3.22 Å"], "bader_charges_from_the_first_layer_up_e": [-0.72, 0.07, -0.11], "Hirshfeld_moments_from_the_first_layer_up_muB": [0.0, 0.0, 0.0], "top_layer's_d_band_centre_within_-10_to_8_eV_of_the_Fermi_level_eV": -0.83, "work_function_eV": 4.65, "atoms_ang": ["V 0.000 0.000 2.000", "V 1.488 1.488 3.488", "V 0.000 0.000 4.962", "V 1.485 1.488 6.480", "V -0.007 0.000 7.949", "V 1.474 1.488 9.438", "V -0.022 0.000 10.934", "V 1.460 1.488 12.407", "V -0.031 0.000 13.890", "V 1.455 1.488 15.408", "Re 2.942 2.975 16.830", "Re 4.428 4.463 18.602", "Re 5.916 5.950 20.047"]}, "with the buried layer": {"top_atoms_ang": ["V 1.481 1.488 12.403", "V -0.006 0.000 13.912", "Re 1.482 1.488 15.443", "V 2.969 2.975 16.888"]}}, "notes_on_the_results": {"doubts": ["The clean slab is magnetic in r²SCAN+rVV10 and RPBE, which may be an artefact, and the energies there include whatever of that magnetism the metal quenches."]}, "run_times": ["r²SCAN+rVV10 relaxation of a bulk metal in the DFT code, 2 runs (1 to 2 atoms): 10 to 15 s each on 8 vCPUs (AMD EPYC).", "r²SCAN+rVV10 relaxation of a clean slab (10 atoms): 377 s on 16 vCPUs (AMD EPYC).", "r²SCAN+rVV10 relaxation of whole layers, with the search for lower states, in the DFT code, 4 runs (11 to 13 atoms): 349 to 728 s each on 8 vCPUs (AMD EPYC).", "r²SCAN+rVV10 relaxation of whole layers from a shifted start, with no symmetry, in the DFT code, 8 runs (11 to 13 atoms): 356 to 561 s each on 8 vCPUs (AMD EPYC, Intel Xeon).", "PBEsol relaxation of a bulk metal in the DFT code, 2 runs (1 to 2 atoms): 9 to 11 s each on 8 vCPUs (AMD EPYC).", "PBEsol relaxation of a clean slab (10 atoms): 21 s on 16 vCPUs (AMD EPYC).", "PBEsol relaxation of whole layers, with the search for lower states, in the DFT code, 4 runs (11 to 13 atoms): 247 to 324 s each on 8 vCPUs (AMD EPYC).", "PBEsol relaxation of whole layers from a shifted start, with no symmetry, in the DFT code, 4 runs (11 to 13 atoms): 107 to 285 s each on 8 vCPUs (AMD EPYC).", "rev-vdW-DF2 relaxation of a bulk metal in the DFT code, 2 runs (1 to 2 atoms): 11 s each on 8 vCPUs (AMD EPYC).", "rev-vdW-DF2 relaxation of a clean slab (10 atoms): 24 s on 16 vCPUs (AMD EPYC).", "rev-vdW-DF2 relaxation of whole layers, with the search for lower states, in the DFT code, 4 runs (11 to 13 atoms): 150 to 273 s each on 8 vCPUs (AMD EPYC).", "rev-vdW-DF2 relaxation of whole layers from a shifted start, with no symmetry, in the DFT code, 4 runs (11 to 13 atoms): 136 to 371 s each on 8 vCPUs (AMD EPYC).", "RPBE relaxation of a bulk metal in the DFT code, 2 runs (1 to 2 atoms): 8 to 10 s each on 8 vCPUs (AMD EPYC).", "RPBE relaxation of a clean slab (10 atoms): 34 s on 16 vCPUs (AMD EPYC).", "RPBE relaxation of whole layers, with the search for lower states, in the DFT code, 4 runs (11 to 13 atoms): 246 to 674 s each on 8 vCPUs (AMD EPYC).", "RPBE relaxation of whole layers from a shifted start, with no symmetry, in the DFT code, 4 runs (11 to 13 atoms): 163 to 266 s each on 8 vCPUs (AMD EPYC).", "r²SCAN+rVV10 single point of a clean slab, with the search for lower states, in the DFT code (10 atoms): 123 s on 16 vCPUs (AMD EPYC).", "r²SCAN+rVV10 states of a free atom in the DFT code (1 atoms): 34 s on 8 vCPUs (AMD EPYC).", "PBEsol single point of a clean slab, with the search for lower states, in the DFT code (10 atoms): 49 s on 16 vCPUs (AMD EPYC).", "PBEsol states of a free atom in the DFT code (1 atoms): 11 s on 8 vCPUs (AMD EPYC).", "rev-vdW-DF2 single point of a clean slab, with the search for lower states, in the DFT code (10 atoms): 58 s on 16 vCPUs (AMD EPYC).", "rev-vdW-DF2 states of a free atom in the DFT code (1 atoms): 17 s on 8 vCPUs (AMD EPYC).", "RPBE single point of a clean slab, with the search for lower states, in the DFT code (10 atoms): 94 s on 16 vCPUs (AMD EPYC).", "RPBE states of a free atom in the DFT code (1 atoms): 10 s on 8 vCPUs (AMD EPYC)."]}